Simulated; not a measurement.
{"property": "nucleation of a metal on a surface: a small cluster, flat against heaped", "metal": "Nb", "atoms": 3, "substrate": "bare GaAs(110)", "series": ["Nb clusters on bare GaAs(110), by the number of atoms", "Clusters of 3 atoms on bare GaAs(110), by the metal", "Clusters of 3 Nb atoms, by the substrate"], "slab": "The slab was cut from the bulk crystal, with 5 atomic layers and a bare, relaxed back. The lowest 2 are held. Its cell has 60 atoms.", "method": "Plane-wave PAW DFT, with a dipole correction, a 2×2 k-mesh shifted off Γ and 0.03 eV of Gaussian smearing, from which the energies are extrapolated to none. r²SCAN+rVV10 (cutoff 450 eV) chose the structures. PBEsol (420 eV) and rev-vdW-DF2 (420 eV) relaxed those again wherever they give a value, with no wider search. All are on r²SCAN+rVV10's lattice. In the DFT code each final energy had a search for lower electronic states with collinear spins, which doesn't try every magnetic order. There is no spin–orbit, zero-point or thermal term, and no vibrations were calculated. The free atom is in each method's lowest state, which needn't be the real atom's.", "search": "The learned potentials PET-MAD-S v1.6.0 and PET-OMat-S v1.0.0 (with D3) and a third one relaxed 434 random, grown and altered starts, some of them as deep as the lone adatom, and any that split or came within 4.3 Å of its periodic image was dropped. r²SCAN+rVV10 at 450 eV on a 1×1 k-mesh shifted off Γ began to relax 33 of their low structures, and went on with 12, of which 2 had the full settings. A potential also chose some of the relaxations' steps, but every structure here ends on DFT's own forces (at most 0.06 eV/Å, or 0.08 in the other relaxed methods). In PBEsol and rev-vdW-DF2 the lone adatom is a lower one, at another site or spin than the one that is printed, from a separate search for its diffusion in the same cell. The clusters had no such search, so that is left out of the agreement on the binding's sign.", "definitions": "A cluster is heaped if an atom sits on top of others, or stands over 1.2 Å above one and clearly further from the slab, so an upright one counts. Any other is called flat, and can be tilted, puckered or even three-dimensional. Either may be a saddle. One under which a bond of the slab has parted counts apart, as reacted. Reactions, alloying and defects weren't searched for. But for their difference, the energies are of the lower of flat and heaped, and a positive binding is a gain.", "known_errors": "This method missed our own marks against measurements. In r²SCAN+rVV10, dimers' binding on metals had a median error of 47% (0.09 eV; always guessing the measured median gives 34%), too strong in 6 of 14, with the right sign in 10 of 11 changes over 0.1 eV. Lone atoms' binding, nearly all on metals, had a median error of 26% (0.53 eV; always guessing the measured median gives 15%), too strong in 21 of 26, with the right sign in 48 of 62 changes over 0.1 eV. Whether the flat cluster of six is the lower gave the observed wetting in 50 of 59 pairs, and wrongly said 'wets' in 9 and 'does not wet' in 0, while guessing that metals alone are wetted gets 50. No nitride, silica or passivated face was among these. A search of twice the effort from another seed, on 25 random pairs of this sort, ended over 0.1 eV lower for 8 of 129 structures and as much higher for 1 (by at most 1.2 eV, or 11% of that one's binding against free atoms). It found 6 forms that the first hadn't, and missed 3. With a denser mesh (and a metal one layer thicker) or a wider sheet, the binding per atom of 12 clusters of four against free atoms moved by at most 0.09 eV (2%). Heaped less flat moved by at most 0.11 eV (10% of its mean size), but for one case whose new search missed the lowest heap, by 2.0 eV.", "doubts": ["Some of these results are doubtful; see the notes after them."], "note": "Its flat form's atoms differ in height by 1.2 Å, so that form isn't a level layer.", "energies_eV": {"heaped less flat, for the whole cluster (positive if flat is lower)": {"r²SCAN+rVV10": 2.39, "PBEsol": 2.59}, "binding per atom, against lone adatoms": {"r²SCAN+rVV10": 1.19, "PBEsol": 1.32}, "binding of the last atom, against a lone adatom": {"r²SCAN+rVV10": 2.58, "PBEsol": 2.68}, "energy per atom over the bulk metal": {"r²SCAN+rVV10": 1.3, "PBEsol": 1.21}, "binding per atom, against free atoms": {"r²SCAN+rVV10": 5.46, "PBEsol": 6.5}}, "agreement_on_the_sign": {"heaped less flat, for the whole cluster (positive if flat is lower)": "all 2 methods agree"}, "changes_of_form": ["In rev-vdW-DF2 the flat cluster reacted with the surface.", "Of the heaped structures that r²SCAN+rVV10 followed, 5 reacted with the surface. So the one that is given may be barely stable, or a saddle."], "structures_in_r²SCAN+rVV10": {"surface_cell_ang": [[11.98, 0.0], [0.0, 11.3]], "flat": {"shape": "planar", "raised_atoms": 0, "distances_between_neighbours_ang": [2.56, 2.67, 2.67], "each_atom's_nearest_in_the_slab_ang": ["As 2.53, As 2.53, As 2.56, Ga 2.73, Ga 2.73", "Ga 2.63, Ga 2.71, As 2.72, As 2.72, Ga 2.79", "Ga 2.63, Ga 2.71, As 2.72, As 2.72, Ga 2.79"], "heights_over_the_clean_slab's_highest_atom_but_H_ang": [-1.32, -0.07, -0.07], "largest_move_of_a_slab_atom_but_H_ang": 1.22, "bader_charge_e": 2.48, "atoms'_Hirshfeld_moments_muB": [0.2, 0.1, 0.1], "moment_of_the_cell_muB": 1.0, "highest_filled_and_lowest_empty_level_on_the_mesh_from_the_vacuum_eV": [-4.7, -4.34], "binding_within_the_cluster_lifted_off_and_frozen_eV": 6.07, "binding_of_that_frozen_cluster_to_the_slab_eV": 10.31, "distance_to_its_periodic_image_ang": 9.4, "atoms_from_its_middle_ang": ["Nb 0.00 1.33 -0.83", "Nb -1.28 -0.66 0.42", "Nb 1.28 -0.66 0.42"], "nearest_slab_atoms_ang": ["As -2.16 0.52 -1.87", "As 2.17 0.52 -1.87", "As 0.00 3.51 0.50", "Ga 0.00 -1.70 -1.64", "Ga -1.85 -3.25 -0.19", "Ga 1.85 -3.25 -0.19", "As 0.00 -2.79 1.52", "Ga -2.24 1.95 0.59", "Ga 2.24 1.95 0.59", "As -3.95 -2.11 0.53", "As 3.96 -2.10 0.53"]}, "heaped": {"shape": "planar", "raised_atoms": 1, "distances_between_neighbours_ang": [2.41, 2.47, 2.52], "each_atom's_nearest_in_the_slab_ang": ["As 2.55, Ga 2.76, Ga 2.88", "Ga 2.64, As 2.66, Ga 2.72, As 2.79, As 2.79, As 2.82", "Ga 2.58, As 2.86"], "heights_over_the_clean_slab's_highest_atom_but_H_ang": [1.83, -0.39, 1.38], "largest_move_of_a_slab_atom_but_H_ang": 1.4, "bader_charge_e": 1.75, "atoms'_Hirshfeld_moments_muB": [0.4, -0.2, 0.7], "moment_of_the_cell_muB": 1.0, "highest_filled_and_lowest_empty_level_on_the_mesh_from_the_vacuum_eV": [-4.11, -3.54], "binding_within_the_cluster_lifted_off_and_frozen_eV": 6.9, "binding_of_that_frozen_cluster_to_the_slab_eV": 7.09, "distance_to_its_periodic_image_ang": 9.5, "atoms_from_its_middle_ang": ["Nb -0.51 0.94 0.89", "Nb -0.50 0.01 -1.33", "Nb 1.01 -0.95 0.44"], "nearest_slab_atoms_ang": ["As -0.37 2.76 -0.89", "Ga 1.92 1.34 -0.35", "Ga -2.81 1.19 -0.83", "As 1.38 -0.19 -3.20", "Ga -0.61 -1.66 -3.47", "As -0.56 -2.77 -1.10", "As -2.64 -0.14 -3.17", "As 3.31 -2.77 -0.94"]}}, "lone_adatom": {"binding_against_the_free_atom_eV": {"r²SCAN+rVV10": 4.27, "PBEsol": 5.17, "rev-vdW-DF2": 4.95}, "in_r²SCAN+rVV10": {"each_atom's_nearest_in_the_slab_ang": ["Ga 2.56, As 2.69, Ga 2.72, As 2.77, As 2.79, Ga 2.83"], "heights_over_the_clean_slab's_highest_atom_but_H_ang": [-0.26], "largest_move_of_a_slab_atom_but_H_ang": 1.01, "bader_charge_e": 0.97, "atoms'_Hirshfeld_moments_muB": [2.0], "moment_of_the_cell_muB": 3.0, "highest_filled_and_lowest_empty_level_on_the_mesh_from_the_vacuum_eV": [-4.69, -3.88]}}, "free_atom's_unpaired_electrons": {"r²SCAN+rVV10": 5.0, "PBEsol": 5.0, "rev-vdW-DF2": 5.0, "HSE06+D3(BJ)": 5.0}, "bulk_metal_cohesive_energy_eV": {"r²SCAN+rVV10": 6.76, "PBEsol": 7.7, "rev-vdW-DF2": 7.34}, "clean_slab_in_r²SCAN+rVV10": {"band_edges_from_the_vacuum_on_a_2x2_mesh_through_Gamma_eV": [-5.17, -4.16]}, "other_runs": "Those of the lone adatom, the clean slab and the other references are in this pair's record of two atoms, and each smaller cluster's in its own.", "notes_on_the_results": {"doubts": ["An atom of the heaped cluster of 2 lies 1.5 Å below the slab's highest atom but H, and so in the surface or a hollow of it.", "An atom of the flat cluster lies 1.3 Å below the slab's highest atom but H, and so in the surface or a hollow of it.", "The flat cluster lies down in the surface or beneath it, and the heaped one higher, so heaped less flat compares two places, and isn't a preference of shape.", "The lone adatom is only metastable. A separate search found one that stretches or opens a bond of the surface, and is more strongly bound by 0.40 eV in PBEsol (7% of its binding) and 0.26 eV in rev-vdW-DF2 (5% of its binding).", "With 2 Nb a reacted structure lies lower in r²SCAN+rVV10, so the intact ones that the energies use are only metastable.", "The program questioned the state or energy of the free atom in PBEsol (fractionally_occupied_shell) and the free atom in rev-vdW-DF2 (fractionally_occupied_shell)."]}, "run_times": ["relaxations with a learned potential, and not DFT, 4 runs (63 atoms): 1 to 21 s each on one shared H100.", "search for a cluster's structures on the learned potential PET-MAD-S v1.6.0 (63 atoms): 452 s on 8 vCPUs (AMD EPYC).", "search for a cluster's structures on the learned potential PET-OMat-S v1.0.0 (63 atoms): 440 s on 8 vCPUs (AMD EPYC).", "r²SCAN+rVV10 points of a first look at a cluster, in the DFT code, 8 runs (63 atoms): 15 to 22 s each on one H100.", "r²SCAN+rVV10 points of a first look at a cluster (first steps chosen on PET-OMat-S v1.0.0, corrected to them), in the DFT code, 12 runs (63 atoms): 20 to 33 s each on one H100.", "r²SCAN+rVV10 points of a first look at a cluster (first steps chosen on PET-MAD-S v1.6.0, corrected to them), in the DFT code, 12 runs (63 atoms): 22 to 42 s each on one H100.", "r²SCAN+rVV10 points that relax a cluster (first steps chosen on PET-OMat-S v1.0.0, corrected to them), in the DFT code, 3 runs (63 atoms): 19 to 45 s each on one H100.", "r²SCAN+rVV10 points that relax a cluster, in the DFT code, 5 runs (63 atoms): 13 to 50 s each on one H100.", "r²SCAN+rVV10 points that relax a cluster (first steps chosen on PET-MAD-S v1.6.0, corrected to them), in the DFT code, 3 runs (63 atoms): 24 to 65 s each on one H100.", "r²SCAN+rVV10 points that relax a cluster, with the search for lower states, in the DFT code, 2 runs (63 atoms): 37 to 45 s each on one H100.", "r²SCAN+rVV10 points that relax a cluster, with the search for lower states (first steps chosen on PET-OMat-S v1.0.0, corrected to them), in the DFT code (63 atoms): 34 s on one H100.", "search for a cluster's structures at the lone adatom's depth, on the learned potential PET-MAD-S v1.6.0, 3 runs (63 atoms): 83 to 124 s each on 16 vCPUs (AMD EPYC).", "search for a cluster's structures at the lone adatom's depth, on the learned potential PET-OMat-S v1.0.0, 3 runs (63 atoms): 68 to 99 s each on 16 vCPUs (AMD EPYC).", "PBEsol points that relax a cluster, with the search for lower states, in the DFT code (63 atoms): 27 s on one H100.", "rev-vdW-DF2 points that relax a cluster, with the search for lower states, in the DFT code (63 atoms): 27 s on one H100.", "r²SCAN+rVV10 single points of a cluster lifted off its slab, with the search for lower states, in the DFT code, 2 runs (3 atoms): 11 to 22 s each on one H100.", "PBEsol points that relax a cluster, with the search for lower states (first steps chosen on PET-OMat-S v1.0.0, corrected to them), in the DFT code (63 atoms): 39 s on one H100.", "rev-vdW-DF2 points that relax a cluster, with the search for lower states (first steps chosen on PET-OMat-S v1.0.0, corrected to them), in the DFT code (63 atoms): 30 s on one H100."]}